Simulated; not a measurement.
{"formula": "SrP7", "space_group": "P2_1/c", "property": "Bader charges", "method": {"name": "r²SCAN, with Bader's analysis of the density", "program": "our DFT code", "known_error": "In our tests on over 100 crystals, our DFT code's and VASP's mean charges of an element differed by 0.01 e in the median, and by about 0.3 e at most, in perchlorates, where our DFT code's match a calculation with all the electrons."}, "notes": ["Sites are numbered by element in the order of the structure's list, and are given only where an element's atoms differ by 0.05 e or more.", "A Bader charge is not an oxidation state: in a salt it's usually smaller, and in an alloy it also counts how the atoms share the space.", "Our own script averages the atoms' charges, and gives any maximum of the density on a bond between two like atoms of a non-metal or metalloid to those atoms.", "The remaining notes are on the crystal's structure and ground state.", "The gap in r²SCAN is typically 20 to 30% too narrow, by our tests."], "values": {"mean_charges_e": {"Sr": 1.5, "P": -0.21}, "charges_of_unlike_sites_e": {"P1": -0.12, "P2": -0.4, "P3": -0.13, "P4": -0.14, "P5": -0.38, "P6": -0.16, "P7": -0.18}, "mean_basin_volumes_Å3": {"Sr": 19.3, "P": 22.5}}, "structure": {"cell": {"a": 10.847, "b": 5.758, "c": 13.675, "beta": 124.22}, "sites": [["Sr", "4e", 0.2475, 0.1066, 0.2868], ["P", "4e", 0.0003, 0.537, 0.9199], ["P", "4e", 0.0432, 0.2033, 0.8699], ["P", "4e", 0.2125, 0.0526, 0.0433], ["P", "4e", 0.2157, 0.7053, 0.975], ["P", "4e", 0.3708, 0.5936, 0.277], ["P", "4e", 0.4119, 0.5638, 0.1378], ["P", "4e", 0.4167, 0.2163, 0.0708]], "relaxed_in": "r²SCAN", "starting_structure": "a guess, made by putting other elements into another crystal's structure, and relaxing or resizing it with learned potentials"}, "ground_state": {"method": "r²SCAN", "program": "our DFT code", "energy_above_hull_meV_per_atom": 0, "magnetic_order": "none"}, "run_times": {"this_property": ["Our DFT code, r²SCAN single point with Bader charges (32 atoms, 60 k-points): 23 s on 16 vCPUs (AMD EPYC)."]}}